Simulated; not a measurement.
{"material": "P2₁/c Co₂Al₉(011) on I4₁/amd CaCrO₄(110)", "family": "metals on semiconductors and insulators", "design": {"substrate": "CaCrO4", "film": "Co2Al9", "fit": 1}, "method": "One abrupt interface between two stoichiometric slabs in vacuum, at 0 K, with the film strained to the substrate. Indices are on the axes of each space group's standard setting. Each crystal was relaxed beforehand in r²SCAN+rVV10 in VASP. The learned potential PET-MAD ranked its faces and endings, and with D3 chose the arrangement, and but for magnetic metals and some other magnets set the film's thinning and inner displacements and each slab's far face, which DFT holds as they are. r²SCAN+rVV10 in our DFT code (PAW, 480 eV, dipole correction) relaxed up to 6 Å on each side of the interface, and the same atoms of each slab alone, for up to three pairs of endings. The values are those of the pair with the highest work of separation less the cost of its two cuts, which is the potential's less what the bare slabs gain in DFT. Band edges are those of the unstrained bulk crystals in HSE06, plus any spin–orbit shift from r²SCAN in VASP, lined up by the atoms' potentials in each slab's middle, and followed to the interface along any field there.", "check_against_measurements": {"summary": "The barriers were compared with published measurements on 249 pairs, whatever face was measured and with a pair's two barriers related by its measured gap, and were 0.45 eV off for electrons and 0.53 for holes (root mean square), with the largest misses on wide gaps. Their differences between two substrates under one metal beat predicting none, though for electrons only narrowly without the gaps of over 5 eV, but those between two metals on one substrate didn't: they were 0.44 eV off against 0.38, though 70% of those measured at 0.2 eV or more had the right sign. The works were compared with those of 62 pairs, mostly from liquid drops on ceramics or glass and then raised by 28% (the median by which the solid metals' calculated surface energies exceed their liquids' measured surface tensions), and were 0.76 J/m² too high on average, most of all on nitrides, SiC and diamond, and their differences were worse than predicting none (1.04 against 0.54 J/m²). The dipole is unchecked. Where two metals' barriers were calculated to differ by 0.65 eV or more, the measured difference was typically a third of that, so a ranking of metals is the calculation's, and may not hold in real contacts. The 25 electron barriers that were calculated at 0.6 eV or less, with 1.5 eV or more for holes, were 0.5 eV too low on average. About a fifth of the library was added after this comparison: most of its magnets, ordered alloys and semimetals, every crystal of over 24 atoms, and those with Pr, Nd or a noble gas. Eleven electron barriers with those metals, seven of them Cr's, were then 0.77 eV off, or 0.43 without Cr on BN, which was 2.2 eV too low. Three more were stopped unfinished.", "properties": {"electron barrier": {"bar": "missed, with an error in a change of substrate of 0.63 eV, against a bar of 0.40 and 1.31 for predicting no change", "least_change_taken_as_resolved": "0.65 eV"}, "hole barrier": {"bar": "missed, with an error in a change of substrate of 0.80 eV, against a bar of 0.40 and 1.71 for predicting no change", "least_change_taken_as_resolved": "0.8 eV"}}, "failed": {"a barrier's change between two metals on one substrate": "an error of 0.44 eV, against a bar of 0.40 and 0.38 for predicting no change", "work of separation": "an error in a change of 1.04 J/m², against a bar of 0.45 and 0.54 for predicting no change"}}, "known_limit": "Against measurements of liquid metals on crystals with a gap, this method's works of separation did worse than predicting no change. They are those of ideal, clean faces, and can be many times the measured ones, above all on diamond, SiC and nitrides. Our DFT code often warns that a k-mesh, which is shifted off Γ, lacks the crystal's symmetry. For 107 bulk crystals with that warning, the HSE06 gaps were within 0.1 eV of VASP's. Its effect on the slabs is untested.", "warnings": ["Nothing tests how far the two crystals would react in time, or whether this interface could be grown. Other faces, endings or oxygen contents can give very different values."], "caution": "Some of these results are doubtful; see the notes after them.", "substrate": {"formula": "CaCrO4", "space_group": "I4_1/amd", "lattice_lengths_A": [7.217, 7.217, 6.256], "face": "(110)", "cells_in_the_ending": 1, "outer_planes_before_relaxing": "O₂, CaCr at 0.9 Å, O₂ at 1.9 Å, O₂ at 2.6 Å", "on_the_relaxed_bare_face": "each element's outermost atom lies at a depth of 0.0 Å for O, 0.9 Å for Cr and 1.1 Å for Ca", "hse06_gap_eV": 3.56, "r2scan_rvv10_gap_without_spin_orbit_coupling_eV": 2.47, "spin_orbit_coupling_included": false, "bare_ionisation_energy_eV": 8.57, "bare_electron_affinity_eV": 5.01}, "film": {"formula": "Co2Al9", "space_group": "P2_1/c", "lattice_lengths_A": [6.127, 6.216, 8.448], "face": "(011)", "cells_in_the_ending": 1, "outer_planes_before_relaxing": "Al₂, Al₂ at 0.6 Å, CoAl₂ at 1.3 Å, Al₃ at 1.8 Å", "on_the_relaxed_bare_face": "each element's outermost atom lies at a depth of 0.0 Å for Al and 1.3 Å for Co", "note": "The lattice lengths are the unstrained crystal's, and the bare levels the strained film's.", "bare_work_function_eV": 4.22}, "fit": "1 cell of Co₂Al₉(011) on 2 of CaCrO₄(110), with [100] along [1-1-1], in 63.9 Å² and 162 atoms; the film is strained by +2.2% and −2.5% in the plane and +0.4% along its normal", "values": {"electron_barrier_eV": 0.27, "hole_barrier_eV": 3.28, "work_of_separation_J_per_m2": 1.87, "shortest_distance_across_A": 1.74, "interface_dipole_eV": -1.07}, "standard_errors": {"electron_barrier_eV": 0.2, "hole_barrier_eV": 0.2, "interface_dipole_eV": 0.2}, "definitions": {"electron_barrier_eV": "The substrate's conduction edge less the Fermi level.", "hole_barrier_eV": "The Fermi level less the substrate's valence edge.", "work_of_separation_J_per_m2": "The energy to part the interface into two relaxed slabs, with the film still strained.", "shortest_distance_across_A": "The shortest distance between an atom of the substrate and one of the film.", "interface_dipole_eV": "How far joining raises the film's levels against the substrate's, from where a common vacuum level puts them.", "standard_errors": "Rough allowances for tied endings, a field in a slab, charge in r²SCAN's bands or a semimetal's gap on the k-mesh. They aren't statistical, and leave out the method's own error."}, "search": ["the learned potential PET-MAD, with D3's dispersion, relaxed 30 placings of 3 pairs of endings, and has a work of separation of 1.96 J/m² for this one", "CaCrO₄ ends, before relaxing and in one cell of its face, in O₂, CaCr at 0.9 Å, O₂ at 1.9 Å, O₂ at 2.6 Å", "Co₂Al₉ ends, before relaxing and in one cell of its face, in Al₂, Al₂ at 0.6 Å, CoAl₂ at 1.3 Å, Al₃ at 1.8 Å"], "other_endings": ["in the same DFT with Co₂Al₉ ending in Al, Al at 0.4 Å, CoAl₂ at 1.0 Å, Al₃ at 1.6 Å (the cut goes through a plane of Al₃, and leaves it partly filled, with Al), which ranks 0.25 J/m² behind: electron barrier 0.29 eV, hole barrier 3.27 eV, dipole −0.92 eV and work of separation 1.69 J/m², with a bare work function of 4.38 eV for Co₂Al₉ and Al–O nearest across (its joined cell's furthest atom, of Al, moved 1.13 Å; less sure, for charge in r²SCAN's own bands)", "in the same DFT with Co₂Al₉ ending in CoAl₂, Al₃ at 0.7 Å, CoAl₃ at 1.6 Å, CoAl at 2.0 Å, which ranks 0.26 J/m² behind: electron barrier 0.33 eV, hole barrier 3.23 eV, dipole −1.14 eV and work of separation 1.59 J/m², with a bare work function of 4.19 eV for Co₂Al₉ and Al–O nearest across (its joined cell's furthest atom, of O, moved 1.12 Å; less sure, for charge in r²SCAN's own bands)"], "bonding": "shortest distance across 1.74 Å (Al–O, the film's atom first); contacts within 1.17 times their covalent radii and 0.7 Å of both atoms' shortest: Al–O 9.4 per nm² at 1.74–1.88 Å", "structure": {"cell_A": [[5.986, 0.0, 0.0], [0.553, 10.668, 0.0], [0.0, 0.0, 50.4]], "symbols": "O O Ca Cr O O O O Ca Cr O O O O Ca Cr O O O O Ca Cr O O O O Ca Cr O O O O Ca Cr O O O O Ca Cr O O O O Ca Cr O O O O Ca Cr O O O O Ca Cr O O O O Ca Cr O O O O Ca Cr O O O O Ca Cr O O O O Ca Cr O O O O Ca Cr O O O O Ca Cr O O Al Al Co Al Al Al Al Co Al Al Co Al Al Al Al Co Al Al Al Al Al Al Al Al Co Al Al Al Al Co Al Al Co Al Al Al Al Co Al Al Al Al Al Al Al Al Co Al Al Al Al Co Al Al Co Al Al Al Al Co Al Al Al Al Al Al", "substrate_atoms": 96, "positions_from_the_learned_potential_A": [[4.77, 1.31, 7.56], [4.5, 4.01, 7.55], [6.26, 5.33, 8.63], [4.63, 2.66, 8.45], [3.27, 2.35, 9.36], [5.97, 2.98, 9.38], [1.31, 0.36, 10.15], [1.95, 4.98, 10.16], [1.63, 2.67, 11.03], [6.54, 10.67, 11.07], [5.74, 1.33, 11.98], [3.52, 4.0, 11.98], [0.54, 4.01, 12.67], [2.73, 1.33, 12.67], [4.63, 2.67, 13.59], [2.99, -0.0, 13.59], [4.95, 4.96, 14.52], [4.31, 0.38, 14.52], [2.95, 3.04, 15.22], [0.32, 2.29, 15.22], [0.0, 0.0, 16.14], [1.63, 2.67, 16.14], [1.37, 4.01, 17.07], [1.9, 1.32, 17.07], [4.89, 1.32, 17.77], [4.37, 4.01, 17.77], [0.28, 5.33, 18.7], [4.63, 2.67, 18.7], [3.31, 2.29, 19.62], [5.94, 3.04, 19.62], [1.32, 0.38, 20.32], [1.95, 4.96, 20.32], [1.63, 2.67, 21.25], [0.0, 0.0, 21.25], [5.75, 1.36, 22.15], [3.52, 3.99, 22.16], [0.59, 3.97, 22.93], [2.77, 1.25, 22.8], [4.6, 2.68, 23.59], [3.05, 0.02, 23.82], [4.98, 4.82, 24.76], [4.48, 0.43, 24.57], [2.91, 2.89, 25.22], [0.84, 1.91, 27.05], [6.46, 10.57, 26.24], [2.58, 2.11, 26.62], [3.0, 3.45, 27.73], [3.64, 0.83, 27.21], [2.05, 6.65, 7.56], [1.78, 9.34, 7.55], [3.54, 10.67, 8.63], [1.91, 8.0, 8.45], [0.55, 7.68, 9.36], [3.26, 8.31, 9.38], [4.58, 5.69, 10.15], [5.22, 10.31, 10.16], [4.9, 8.0, 11.03], [3.27, 5.33, 11.07], [3.02, 6.66, 11.98], [0.81, 9.34, 11.98], [3.81, 9.34, 12.67], [6.0, 6.66, 12.67], [1.91, 8.0, 13.59], [6.26, 5.33, 13.59], [2.23, 10.29, 14.52], [1.59, 5.71, 14.52], [6.22, 8.38, 15.22], [3.59, 7.62, 15.22], [3.27, 5.33, 16.14], [4.9, 8.0, 16.14], [4.64, 9.35, 17.07], [5.17, 6.66, 17.07], [2.17, 6.66, 17.77], [1.65, 9.35, 17.77], [3.55, 10.67, 18.7], [1.91, 8.0, 18.7], [0.59, 7.62, 19.62], [3.23, 8.38, 19.62], [4.59, 5.71, 20.32], [5.22, 10.29, 20.32], [4.9, 8.0, 21.25], [3.27, 5.33, 21.25], [3.0, 6.64, 22.21], [0.8, 9.36, 22.22], [3.76, 9.27, 23.01], [5.98, 6.62, 22.96], [1.88, 7.98, 23.86], [0.29, 5.29, 23.85], [2.37, 10.51, 24.91], [1.58, 5.69, 24.79], [6.24, 8.35, 25.63], [3.43, 7.67, 25.75], [3.3, 5.2, 26.18], [4.89, 7.86, 26.49], [5.01, 8.93, 28.04], [4.98, 6.34, 27.46], [2.66, 8.86, 42.85], [6.47, 10.47, 42.67], [2.18, 6.48, 42.68], [0.48, 4.93, 42.38], [1.14, 2.31, 42.31], [6.27, 7.81, 42.37], [3.25, 4.43, 41.9], [1.94, 0.21, 41.59], [3.78, 1.69, 41.88], [3.98, 7.04, 41.44], [5.28, 3.36, 41.14], [4.51, 9.75, 41.01], [1.62, 6.43, 40.4], [5.9, 1.1, 40.3], [1.62, 9.17, 40.18], [5.61, 7.82, 39.96], [1.32, 3.52, 39.83], [5.17, 5.36, 39.66], [2.46, 0.74, 39.31], [4.25, 2.93, 39.07], [3.56, 7.59, 38.78], [5.45, 9.84, 38.51], [2.71, 5.14, 38.1], [0.52, 6.98, 37.92], [2.26, 2.66, 37.82], [0.23, 1.38, 37.54], [1.88, 9.4, 37.37], [0.31, 4.1, 37.33], [3.29, 0.71, 36.7], [2.56, 7.11, 36.63], [4.24, 8.7, 36.39], [3.96, 3.36, 36.39], [5.92, 10.29, 36.14], [4.63, 6.01, 36.08], [1.62, 2.63, 35.44], [0.6, 8.0, 35.41], [1.7, 5.35, 35.23], [5.66, 4.07, 34.96], [1.97, 10.41, 34.86], [5.22, 1.61, 34.66], [3.01, 7.55, 34.23], [4.93, 9.78, 33.99], [3.59, 3.82, 33.81], [5.54, 6.11, 33.56], [2.8, 1.34, 33.18], [0.58, 3.21, 32.91], [2.89, 9.56, 32.79], [0.88, 8.27, 32.52], [1.96, 5.63, 32.36], [0.35, 0.29, 32.41], [3.9, 7.61, 31.69], [2.64, 3.33, 31.66], [4.36, 4.87, 31.48], [4.58, 10.23, 31.36], [5.97, 6.54, 31.1], [4.71, 2.24, 31.04], [2.29, 9.49, 30.28], [0.62, 4.23, 30.38], [1.9, 1.42, 30.55], [5.79, 0.32, 30.09], [2.04, 6.7, 29.87], [5.92, 8.56, 29.64], [2.98, 3.99, 29.38], [4.71, 6.1, 29.17], [4.43, 10.59, 28.71], [0.14, 2.16, 28.67]], "relaxed_positions_A": [[4.77, 1.31, 7.56], [4.5, 4.01, 7.55], [6.26, 5.33, 8.63], [4.63, 2.66, 8.45], [3.27, 2.35, 9.36], [5.97, 2.98, 9.38], [1.31, 0.36, 10.15], [1.95, 4.98, 10.16], [1.63, 2.67, 11.03], [6.54, 10.67, 11.07], [5.74, 1.33, 11.98], [3.52, 4.0, 11.98], [0.54, 4.01, 12.67], [2.73, 1.33, 12.67], [4.63, 2.67, 13.59], [2.99, 0.0, 13.59], [4.95, 4.96, 14.52], [4.31, 0.38, 14.52], [2.95, 3.04, 15.22], [0.32, 2.29, 15.22], [0.0, 0.0, 16.14], [1.63, 2.67, 16.14], [1.37, 4.01, 17.07], [1.9, 1.32, 17.07], [4.89, 1.32, 17.77], [4.37, 4.01, 17.77], [0.28, 5.33, 18.7], [4.63, 2.67, 18.7], [3.31, 2.29, 19.62], [5.94, 3.04, 19.62], [1.32, 0.38, 20.32], [1.95, 4.96, 20.32], [1.63, 2.67, 21.25], [0.0, 0.0, 21.25], [5.75, 1.36, 22.14], [3.52, 3.98, 22.15], [0.59, 3.96, 22.9], [2.77, 1.27, 22.78], [4.61, 2.68, 23.6], [3.05, 0.03, 23.8], [4.99, 4.81, 24.74], [4.47, 0.47, 24.58], [2.88, 2.92, 25.23], [0.81, 1.92, 27.02], [6.46, 10.56, 26.2], [2.58, 2.11, 26.6], [3.08, 3.44, 27.74], [3.52, 0.76, 27.22], [2.05, 6.65, 7.56], [1.78, 9.34, 7.55], [3.54, 10.67, 8.63], [1.91, 8.0, 8.45], [0.55, 7.68, 9.36], [3.26, 8.31, 9.38], [4.58, 5.69, 10.15], [5.22, 10.31, 10.16], [4.9, 8.0, 11.03], [3.27, 5.33, 11.07], [3.02, 6.66, 11.98], [0.81, 9.34, 11.98], [3.81, 9.34, 12.67], [6.0, 6.66, 12.67], [1.91, 8.0, 13.59], [6.26, 5.33, 13.59], [2.23, 10.29, 14.52], [1.59, 5.71, 14.52], [6.22, 8.38, 15.22], [3.59, 7.62, 15.22], [3.27, 5.33, 16.14], [4.9, 8.0, 16.14], [4.64, 9.35, 17.07], [5.17, 6.66, 17.07], [2.17, 6.66, 17.77], [1.65, 9.35, 17.77], [3.55, 10.67, 18.7], [1.91, 8.0, 18.7], [0.59, 7.62, 19.62], [3.23, 8.38, 19.62], [4.59, 5.71, 20.32], [5.22, 10.29, 20.32], [4.9, 8.0, 21.25], [3.27, 5.33, 21.25], [3.01, 6.65, 22.19], [0.8, 9.35, 22.21], [3.77, 9.28, 23.0], [5.98, 6.63, 22.93], [1.89, 7.98, 23.84], [0.3, 5.29, 23.82], [2.35, 10.51, 24.88], [1.6, 5.7, 24.75], [6.22, 8.34, 25.58], [3.43, 7.65, 25.7], [3.3, 5.21, 26.16], [4.88, 7.87, 26.44], [5.07, 8.92, 28.03], [4.92, 6.35, 27.48], [2.66, 8.84, 42.88], [6.47, 10.45, 42.71], [2.19, 6.46, 42.71], [0.48, 4.9, 42.41], [1.14, 2.29, 42.34], [6.27, 7.78, 42.4], [3.25, 4.4, 41.93], [1.94, 0.19, 41.62], [3.78, 1.67, 41.91], [3.98, 7.01, 41.47], [5.28, 3.34, 41.17], [4.52, 9.73, 41.04], [1.62, 6.41, 40.43], [5.91, 1.08, 40.33], [1.62, 9.15, 40.21], [5.61, 7.8, 39.99], [1.32, 3.5, 39.86], [5.17, 5.34, 39.69], [2.46, 0.72, 39.34], [4.25, 2.91, 39.1], [3.56, 7.57, 38.81], [5.45, 9.81, 38.54], [2.71, 5.11, 38.13], [0.52, 6.96, 37.95], [2.26, 2.64, 37.85], [0.23, 1.36, 37.57], [1.88, 9.38, 37.4], [0.31, 4.08, 37.36], [3.29, 0.69, 36.73], [2.56, 7.09, 36.66], [4.24, 8.68, 36.42], [3.96, 3.34, 36.42], [5.92, 10.27, 36.17], [4.63, 5.99, 36.11], [1.63, 2.61, 35.47], [0.6, 7.97, 35.44], [1.7, 5.33, 35.26], [5.66, 4.05, 34.99], [1.97, 10.39, 34.89], [5.22, 1.59, 34.69], [3.01, 7.53, 34.26], [4.92, 9.75, 34.01], [3.59, 3.84, 33.83], [5.55, 6.1, 33.56], [2.8, 1.33, 33.19], [0.61, 3.22, 32.93], [2.88, 9.56, 32.79], [0.88, 8.26, 32.51], [1.95, 5.62, 32.36], [0.34, 0.28, 32.42], [3.9, 7.61, 31.67], [2.66, 3.33, 31.67], [4.39, 4.85, 31.47], [4.6, 10.22, 31.36], [5.96, 6.54, 31.1], [4.73, 2.22, 31.07], [2.31, 9.5, 30.29], [0.62, 4.23, 30.36], [1.88, 1.45, 30.58], [5.81, 0.34, 30.08], [2.01, 6.71, 29.9], [5.96, 8.57, 29.65], [2.99, 4.0, 29.38], [4.64, 6.18, 29.19], [4.48, 10.56, 28.69], [0.11, 2.12, 28.63]], "largest_force_eV_per_A": 0.036}, "notes_on_the_results": {"warnings": ["The Fermi level has reached r²SCAN's own conduction band, whose carriers hold it back, so the barriers are less sure. The edges are read just behind the relaxed atoms.", "The joined cell has rearranged, moving an atom of O in CaCrO₄ by 1.9 Å, and another search could end elsewhere."]}, "run_times": ["structure search with the learned potential PET-MAD and D3 (162 atoms): 452 s on 16 vCPUs (AMD EPYC).", "r²SCAN+rVV10 potentials and edges of a bulk crystal in our DFT code (12 atoms): 6 s on 16 vCPUs (Intel Xeon).", "HSE06 band edges of a bulk crystal in our DFT code (12 atoms): 11 s on 16 vCPUs (Intel Xeon).", "r²SCAN+rVV10 relaxation of a slab in our DFT code, 7 runs (66 to 162 atoms): 65 to 1,304 s each on 16 vCPUs (AMD EPYC, Intel Xeon).", "r²SCAN+rVV10 single point of a slab in our DFT code, 7 runs (66 to 162 atoms): 70 to 961 s each on 16 vCPUs (AMD EPYC, Intel Xeon)."]}